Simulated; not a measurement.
{"formula": "Hf3Ni2Au3", "space_group": "P-62m", "property": "plasma frequency and Fermi velocity", "method": {"name": "r²SCAN", "program": "The DFT code and BoltzTraP2 26.3.1", "known_error": "In our tests on 28 metals, its plasma frequencies missed the measured ones by 13% in the median and were mostly too high, most of all in the magnets Fe and FeSn, at 1.7 and 2.6 times the measured."}, "notes": ["BoltzTraP2 interpolated the bands from 154 irreducible k-points. The sums over the Fermi surface are at 300 K, without spin–orbit coupling. The plasma frequency is Drude's, unscreened. All electrons are taken to have one mean free path λ, which isn't calculated. Correlations that make electrons heavier are left out."], "values": {"plasma_frequency_eV": 3.81, "rms_fermi_velocity_1e5_m_per_s": 3.87, "resistivity_times_mean_free_path_1e-16_ohm_m2": 14.5, "lowest_plasma_frequency_eV": 2.58, "highest_plasma_frequency_eV": 5.5, "resistivity_times_mean_free_path_along_best_axis_1e-16_ohm_m2": 7.92, "resistivity_times_mean_free_path_along_worst_axis_1e-16_ohm_m2": 25.0}, "structure": {"cell": {"a": 6.889, "c": 3.313}, "sites": [["Hf", "3f", 0.4125, 0, 0], ["Ni", "2d", "1/3", "2/3", 0.5], ["Au", "3g", 0.7581, 0, 0.5]], "relaxed_in": "r²SCAN", "starting_structure": "a guess, made by putting other elements into another crystal's structure, and relaxing or resizing it with learned potentials"}, "ground_state": {"method": "r²SCAN", "program": "dft", "energy_above_hull_meV_per_atom": 1, "magnetic_order": "none"}, "notes_on_the_results": {"notes": ["The plasma frequency is 2.58 eV in the ab plane and 5.50 along c, with a root mean square of 3.81. On their own k-mesh, these sums have 0.63 states per eV and atom at the Fermi level.", "The resistivity times λ is 25.0 × 10⁻¹⁶ Ω m² in the ab plane and 7.92 along c, with a harmonic mean of 14.5."]}, "run_times": {"this_property": ["r²SCAN single point with band energies, 2 runs (8 atoms, 432 k-points): 24 s (bands at 64 k-points) and 37 s (bands at 154 k-points) on 4 vCPUs (AMD EPYC).", "r²SCAN single point with band energies (8 atoms, 432 k-points, bands at 320 k-points): 25 s on 16 vCPUs (AMD EPYC).", "BoltzTraP2, band interpolation and Boltzmann transport, 2 runs (8 atoms, 7 bands): 4 s (64 irreducible k-points) and 5 s (154 irreducible k-points) on 4 vCPUs (AMD EPYC).", "Together these used 11 vCPU-minutes."]}}